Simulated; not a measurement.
{"property": "nucleation of a metal on a surface: a small cluster, flat against heaped", "metal": "Bi", "atoms": 6, "substrate": "hydroxylated α-Al₂O₃(0001), with 15.3 bridging OH per nm²", "series": ["Bi clusters on hydroxylated α-Al₂O₃(0001), with 15.3 bridging OH per nm², by the number of atoms", "Clusters of 6 atoms on hydroxylated α-Al₂O₃(0001), with 15.3 bridging OH per nm², by the metal", "Clusters of 6 Bi atoms, by the substrate"], "slab": "The slab was cut from the bulk crystal, with 4 Al–O₃–Al layers, of which the lowest is held. Each outer Al was replaced by three H. Its back is bare and relaxed. Its cell has 154 atoms.", "method": "Plane-wave PAW DFT, with a dipole correction, a 2×2 k-mesh and 0.03 eV of Gaussian smearing, from which the energies are extrapolated to none. r²SCAN+rVV10 (cutoff 570 eV) chose the structures. PBEsol (510 eV) and rev-vdW-DF2 (510 eV) relaxed those again wherever they give a value, with no wider search. All are on r²SCAN+rVV10's lattice. HSE06+D3(BJ) (510 eV) gives single points on r²SCAN+rVV10's structures. In the DFT code each final energy had a search for lower electronic states with collinear spins, which doesn't try every magnetic order. There is no spin–orbit, zero-point or thermal term, and no vibrations were calculated. The free atom is in each method's lowest state, which needn't be the real atom's.", "search": "The learned potentials PET-MAD-S v1.6.0 and PET-OMat-S v1.0.0 (with D3) and a third one relaxed 550 random, grown and altered starts, and any that split or came within 4.3 Å of its periodic image was dropped. r²SCAN+rVV10 at 450 eV on a 1×1 k-mesh shifted off Γ began to relax 21 of their low structures, and went on with 8, of which 4 had the full settings. A potential also chose some of the relaxations' steps, but every structure here ends on DFT's own forces (at most 0.06 eV/Å, or 0.08 in the other relaxed methods).", "definitions": "A cluster is heaped if an atom sits on top of others, or stands over 1.2 Å above one and clearly further from the slab, so an upright one counts. Any other is called flat, and can be tilted, puckered or even three-dimensional. Either may be a saddle. One under which a bond of the slab has parted counts apart, as reacted. Reactions, alloying and defects weren't searched for. But for their difference, the energies are of the lower of flat and heaped, and a positive binding is a gain.", "known_errors": "This method missed our own marks against measurements. In r²SCAN+rVV10, dimers' binding on metals had a median error of 47% (0.09 eV; always guessing the measured median gives 34%), too strong in 6 of 14, with the right sign in 10 of 11 changes over 0.1 eV. Lone atoms' binding, nearly all on metals, had a median error of 26% (0.53 eV; always guessing the measured median gives 15%), too strong in 21 of 26, with the right sign in 48 of 62 changes over 0.1 eV. Whether the flat cluster of six is the lower gave the observed wetting in 50 of 59 pairs, and wrongly said 'wets' in 9 and 'does not wet' in 0, while guessing that metals alone are wetted gets 50. No nitride, silica or passivated face was among these. A search of twice the effort from another seed, on 25 random pairs of this sort, ended over 0.1 eV lower for 8 of 129 structures and as much higher for 1 (by at most 1.2 eV, or 11% of that one's binding against free atoms). It found 6 forms that the first hadn't, and missed 3. With a denser mesh (and a metal one layer thicker) or a wider sheet, the binding per atom of 12 clusters of four against free atoms moved by at most 0.09 eV (2%). Heaped less flat moved by at most 0.11 eV (10% of its mean size), but for one case whose new search missed the lowest heap, by 2.0 eV.", "note": "Its flat form's atoms differ in height by 1.1 Å, so that form isn't a level layer.", "energies_eV": {"heaped less flat, for the whole cluster (positive if flat is lower)": {"r²SCAN+rVV10": -1.58, "PBEsol": -1.69, "rev-vdW-DF2": -1.42, "HSE06+D3(BJ)": -1.6}, "binding per atom, against lone adatoms": {"r²SCAN+rVV10": 1.81, "PBEsol": 2.0, "rev-vdW-DF2": 1.84, "HSE06+D3(BJ)": 1.81}, "binding of the last atom, against a lone adatom": {"r²SCAN+rVV10": 2.24, "PBEsol": 2.54, "rev-vdW-DF2": 2.34}, "binding per atom, against free atoms": {"r²SCAN+rVV10": 2.1, "PBEsol": 2.45, "rev-vdW-DF2": 2.36, "HSE06+D3(BJ)": 2.31}, "binding against two clusters, of 4 and 2 atoms": {"r²SCAN+rVV10": 1.12, "PBEsol": 1.23, "rev-vdW-DF2": 0.99, "HSE06+D3(BJ)": 1.22}, "binding against two clusters, of 3 and 3 atoms": {"r²SCAN+rVV10": 1.88, "PBEsol": 2.22, "rev-vdW-DF2": 1.95}}, "agreement_on_the_sign": {"heaped less flat, for the whole cluster (positive if flat is lower)": "all 4 methods agree", "binding per atom, against lone adatoms": "all 4 methods agree"}, "structures_in_r²SCAN+rVV10": {"surface_cell_ang": [[12.58, 0.0], [-6.29, 10.89]], "flat": {"shape": "three-dimensional", "raised_atoms": 0, "distances_between_neighbours_ang": [2.84, 2.84, 2.86, 3.08, 3.08, 3.12, 3.13, 3.88, 3.89], "each_atom's_nearest_in_the_slab_ang": ["O 2.98, H 3.08, H 3.18, H 3.27, H 3.27, H 3.35", "H 3.29", "O 2.92, H 2.93, H 2.97, H 3.30", "H 2.92, H 3.07, H 3.26, O 3.30, H 3.30", "H 3.13, H 3.57", "H 3.17"], "heights_over_the_clean_slab's_highest_atom_but_H_ang": [2.92, 3.98, 2.87, 2.99, 3.96, 3.95], "largest_move_of_a_slab_atom_but_H_ang": 0.04, "bader_charge_e": 0.12, "atoms'_Hirshfeld_moments_muB": [-0.5, 0.1, -0.4, -0.2, 0.5, 0.5], "moment_of_the_cell_muB": 0.0, "highest_filled_and_lowest_empty_level_on_the_mesh_from_the_vacuum_eV": [-4.67, -3.5], "binding_within_the_cluster_lifted_off_and_frozen_eV": 9.67, "binding_of_that_frozen_cluster_to_the_slab_eV": 1.33, "distance_to_its_periodic_image_ang": 6.2, "atoms_from_its_middle_ang": ["Bi 1.64 -2.75 -0.52", "Bi 1.23 0.12 0.54", "Bi 1.09 2.99 -0.58", "Bi -1.43 -0.13 -0.46", "Bi -1.53 2.84 0.51", "Bi -0.99 -3.07 0.51"], "nearest_slab_atoms_ang": ["O 0.87 2.53 -3.45", "H 0.50 -0.40 -2.63", "H -0.58 4.34 -2.59", "H 1.62 3.16 -3.49", "O 1.76 -2.15 -3.44", "H -1.99 0.03 -3.47", "H -0.63 -2.46 -2.59", "H -1.58 2.39 -2.59", "H 1.41 -5.11 -2.64", "H 3.86 -3.95 -2.59", "H 2.51 -1.54 -3.43", "H 2.05 5.42 -2.59", "O -2.74 -0.59 -3.45", "O 0.13 -0.13 -3.48"]}, "heaped": {"shape": "three-dimensional", "raised_atoms": 2, "distances_between_neighbours_ang": [3.0, 3.01, 3.01, 3.02, 3.03, 3.04, 3.04, 3.05, 3.06], "each_atom's_nearest_in_the_slab_ang": ["H 2.97, H 3.22", "H 3.03, O 3.29, H 3.44, H 3.47", "H 5.14", "H 3.09, O 3.11, H 3.25, H 3.34, O 3.52", "H 3.03, H 3.05", "H 5.21"], "heights_over_the_clean_slab's_highest_atom_but_H_ang": [3.49, 3.13, 5.83, 2.98, 3.61, 5.94], "largest_move_of_a_slab_atom_but_H_ang": 0.13, "bader_charge_e": 0.1, "atoms'_Hirshfeld_moments_muB": [0.0, 0.0, 0.0, 0.0, 0.0, 0.0], "moment_of_the_cell_muB": 0.0, "highest_filled_and_lowest_empty_level_on_the_mesh_from_the_vacuum_eV": [-4.78, -3.26], "binding_within_the_cluster_lifted_off_and_frozen_eV": 11.56, "binding_of_that_frozen_cluster_to_the_slab_eV": 1.03, "distance_to_its_periodic_image_ang": 8.4, "atoms_from_its_middle_ang": ["Bi -1.96 -1.00 -0.68", "Bi 1.96 0.73 -1.04", "Bi -1.41 0.81 1.66", "Bi -0.92 1.77 -1.18", "Bi 0.88 -2.06 -0.55", "Bi 1.44 -0.25 1.78"], "nearest_slab_atoms_ang": ["H -2.55 0.24 -3.31", "H 1.82 -1.26 -3.32", "H 0.86 -3.34 -3.31", "O -0.21 1.26 -4.17", "H -3.68 -1.70 -3.31", "H 0.96 3.28 -3.36", "O 2.32 1.60 -4.19", "H 0.21 0.40 -4.01", "H 4.38 -0.17 -3.31"]}}, "states_in_HSE06+D3(BJ)": {"flat": {"moment_of_the_cell_muB": 0.0, "highest_filled_and_lowest_empty_level_on_the_mesh_from_the_vacuum_eV": [-4.74, -3.37]}, "heaped": {"moment_of_the_cell_muB": 0.0, "highest_filled_and_lowest_empty_level_on_the_mesh_from_the_vacuum_eV": [-4.96, -3.08]}, "clean slab": {"band_edges_from_the_vacuum_on_a_3x3_mesh_through_Gamma_eV": [-6.32, -0.63]}, "D3's_part_of_heaped_less_flat_which_can_jump_with_coordination_eV": 0.38}, "lone_adatom": {"binding_against_the_free_atom_eV": {"r²SCAN+rVV10": 0.29, "PBEsol": 0.45, "rev-vdW-DF2": 0.52, "HSE06+D3(BJ)": 0.5}, "in_r²SCAN+rVV10": {"each_atom's_nearest_in_the_slab_ang": ["O 2.30"], "heights_over_the_clean_slab's_highest_atom_but_H_ang": [2.32], "largest_move_of_a_slab_atom_but_H_ang": 0.1, "bader_charge_e": 0.0, "atoms'_Hirshfeld_moments_muB": [0.9], "moment_of_the_cell_muB": 1.0, "highest_filled_and_lowest_empty_level_on_the_mesh_from_the_vacuum_eV": [-3.81, -2.91]}}, "free_atom's_unpaired_electrons": {"r²SCAN+rVV10": 3.0, "PBEsol": 3.0, "rev-vdW-DF2": 3.0, "HSE06+D3(BJ)": 3.0}, "clean_slab_in_r²SCAN+rVV10": {"band_edges_from_the_vacuum_on_a_3x3_mesh_through_Gamma_eV": [-5.57, -0.57]}, "other_runs": "Those of the lone adatom, the clean slab and the other references are in this pair's record of two atoms, and each smaller cluster's in its own.", "run_times": ["relaxations with a learned potential, and not DFT, 5 runs (160 atoms): 1 to 40 s each on one shared H100.", "search for a cluster's structures on the learned potential PET-MAD-S v1.6.0 (160 atoms): 1,005 s on 8 vCPUs (AMD EPYC).", "search for a cluster's structures on the learned potential PET-OMat-S v1.0.0 (160 atoms): 2,692 s on 8 vCPUs (AMD EPYC).", "r²SCAN+rVV10 points of a first look at a cluster, in the DFT code, 9 runs (160 atoms): 168 to 298 s each on 8 vCPUs (AMD EPYC, AMD EPYC 9755, Intel Xeon).", "r²SCAN+rVV10 points of a first look at a cluster (first steps chosen on PET-MAD-S v1.6.0, corrected to them), in the DFT code, 8 runs (160 atoms): 144 to 414 s each on 8 vCPUs (AMD EPYC, AMD EPYC 9755, Intel Xeon).", "r²SCAN+rVV10 points of a first look at a cluster (first steps chosen on PET-OMat-S v1.0.0, corrected to them), in the DFT code, 4 runs (160 atoms): 180 to 695 s each on 8 vCPUs (AMD EPYC 9755, Intel Xeon).", "r²SCAN+rVV10 points that relax a cluster, in the DFT code, 6 runs (160 atoms): 39 to 693 s each on 8 vCPUs (AMD EPYC, Intel Xeon).", "r²SCAN+rVV10 points that relax a cluster, with the search for lower states, in the DFT code, 4 runs (160 atoms): 333 to 1,389 s each on 16 vCPUs (AMD EPYC, Intel Xeon).", "PBEsol points that relax a cluster, with the search for lower states, in the DFT code, 2 runs (160 atoms): 696 to 1,107 s each on 16 vCPUs (Intel Xeon).", "rev-vdW-DF2 points that relax a cluster, with the search for lower states, in the DFT code, 2 runs (160 atoms): 232 to 551 s each on 16 vCPUs (AMD EPYC, Intel Xeon).", "HSE06+D3(BJ) single point of a cluster on its slab, with the search for lower states, in the DFT code, 2 runs (160 atoms): 1,972 to 4,220 s each on 32 vCPUs (AMD EPYC, Intel Xeon).", "r²SCAN+rVV10 single points of a cluster lifted off its slab, with the search for lower states, in the DFT code, 2 runs (6 atoms): 170 to 605 s each on 8 vCPUs (Intel Xeon)."]}